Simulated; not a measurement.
{"series": "OH replaced by Cl, on amorphous Si₂N₂O with 1.7 NH₂, 3.4 OH and 3.4 NH per nm²", "what_changes": "the coverage", "about": "These values are gathered from the members' own records, and the series may have further members that aren't given here. A pair of members is compared in the methods that have both. The methods disagree on it if two put it in opposite orders, each by more than any stated margin, and it's otherwise too close to tell if one is within that margin. Signs are counted likewise. A percentage is null where the mean size is within the margin. Agreement between methods doesn't show that they're right.", "quantities": [{"quantity": "the mean energy of OH(surface) + HCl(g) → Cl(surface) + H₂O(g), in eV"}, {"quantity": "the rise of the vacuum level over the slab's inside, in eV", "methods_and_checks": ["r²SCAN+rVV10, on the lowest structures that a search on learned potentials and DFT's relaxations found. A mean or a change counts from the starting surface. RPBE, rev-vdW-DF2 and HSE06 are single points on the r²SCAN+rVV10 structures and lattice, and of those only rev-vdW-DF2 has dispersion. The cell keeps the untreated lattice, so a modified layer can be strained. Energies have no zero-point, thermal or spin–orbit terms, and none is a barrier. These values haven't been checked against measurements. A rebuilt layer's shift of levels depends on the structure that its search ended in, which all the methods share. In 76 such layers a second search moved it by a mean 22% (0.24 eV) in r²SCAN+rVV10, and by up to 2 eV, with a change of sign. It moved 78 plain overlayers' shifts by a mean 4%, and seven of those by 0.05 to 0.5 eV."], "members": [{"member": "0.8 per nm²", "note": "Its own record lists a doubt.", "r²SCAN+rVV10": -0.04, "RPBE": -0.04, "rev-vdW-DF2": -0.04, "HSE06": -0.05}, {"member": "1.7 per nm²", "note": "Its own record lists a doubt.", "r²SCAN+rVV10": 0.08, "RPBE": 0.09, "rev-vdW-DF2": 0.07, "HSE06": 0.07}, {"member": "2.5 per nm²", "note": "Its own record lists a doubt.", "r²SCAN+rVV10": 0.04, "RPBE": 0.06, "rev-vdW-DF2": 0.03, "HSE06": 0.03}, {"member": "3.4 per nm²", "note": "Its own record lists a doubt.", "r²SCAN+rVV10": 0.09, "RPBE": 0.1, "rev-vdW-DF2": 0.08, "HSE06": 0.09}], "agreement": {"margin": 0.03, "all methods": {"on_each_member's_sign": {"agree": 3, "disagree": 0, "too_close_to_tell": 1}, "on_each_pair's_order": {"agree": 4, "disagree": 0, "too_close_to_tell": 2}}, "RPBE against r²SCAN+rVV10": {"on_each_member's_sign": {"agree": 4, "disagree": 0}, "on_each_pair's_order": {"agree": 4, "disagree": 0, "too_close_to_tell": 2}, "mean_difference": 0.01, "mean_absolute_difference_as_percent_of_the_mean_size": 16.0, "mean_absolute_difference_in_changes_between_members_as_percent_of_their_mean_size": 14.0}, "rev-vdW-DF2 against r²SCAN+rVV10": {"on_each_member's_sign": {"agree": 3, "disagree": 0, "too_close_to_tell": 1}, "on_each_pair's_order": {"agree": 5, "disagree": 0, "too_close_to_tell": 1}, "mean_difference": -0.0075, "mean_absolute_difference_as_percent_of_the_mean_size": 12.0, "mean_absolute_difference_in_changes_between_members_as_percent_of_their_mean_size": 7.0}, "HSE06 against r²SCAN+rVV10": {"on_each_member's_sign": {"agree": 3, "disagree": 0, "too_close_to_tell": 1}, "on_each_pair's_order": {"agree": 5, "disagree": 0, "too_close_to_tell": 1}, "mean_difference": -0.0075, "mean_absolute_difference_as_percent_of_the_mean_size": 12.0, "mean_absolute_difference_in_changes_between_members_as_percent_of_their_mean_size": 7.0}}}]}